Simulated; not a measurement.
{"material": "Cc Cu₂SiS₃(010) on P4₂/nmc ZrO₂(100)", "family": "junctions of semiconductors and insulators", "design": {"substrate": "ZrO2 P4_2/nmc", "film": "Cu2SiS3", "fit": 1}, "method": "One abrupt interface between two stoichiometric slabs in vacuum, at 0 K, with the film strained to the substrate. Indices are on the axes of each space group's standard setting. Each crystal was relaxed beforehand in r²SCAN+rVV10 in VASP. The learned potential PET-MAD ranked its faces and endings, and with D3 chose the arrangement, and but for magnetic metals and some other magnets set the film's thinning and inner displacements and each slab's far face, which DFT holds as they are. r²SCAN+rVV10 in our DFT code (PAW, 480 eV, dipole correction) relaxed up to 6 Å on each side of the interface, and the same atoms of each slab alone, for up to three pairs of endings. The values are those of the pair with the highest work of separation less the cost of its two cuts, which is the potential's less what the bare slabs gain in DFT. Band edges are those of the unstrained bulk crystals in HSE06, plus any spin–orbit shift from r²SCAN in VASP, lined up by the atoms' potentials in each slab's middle, and followed to the interface along any field there.", "check_against_measurements": {"summary": "The valence offsets were compared with published measurements on 103 pairs, whatever face was measured, and the conduction offsets on 40, many of them derived from measured gaps. They were 0.91 and 0.93 eV off (root mean square). Half of the valence offsets were within 0.38 eV, but 19 missed by over 1 eV, and the worst by 3.9 eV. Sorted afterwards, those with a face that is said to be made neutral by a partly filled plane, or with a warning of a field, did no better than predicting no change, and those with a gap of over 6 eV were about 1.2 eV off. The work and the dipole are unchecked. About a fifth of the library was added after this comparison: most of its magnets, ordered alloys and semimetals, every crystal of over 24 atoms, and those with Pr, Nd or a noble gas.", "properties": {"valence offset": {"bar": "missed, with a mean error in a change of 0.92 eV, against a bar of 0.35 and 1.76 for predicting no change", "least_change_taken_as_resolved": "0.95 eV"}, "conduction offset": {"bar": "missed, with a mean error in a change of 0.70 eV, against a bar of 0.35 and 1.42 for predicting no change", "least_change_taken_as_resolved": "0.95 eV"}}}, "known_limit": "Our DFT code often warns that a k-mesh, which is shifted off Γ, lacks the crystal's symmetry. For 107 bulk crystals with that warning, the HSE06 gaps were within 0.1 eV of VASP's. Its effect on the slabs is untested.", "warnings": ["Nothing tests how far the two crystals would react in time, or whether this interface could be grown. Other faces, endings or oxygen contents can give very different values."], "substrate": {"formula": "ZrO2", "space_group": "P4_2/nmc", "lattice_lengths_A": [3.596, 3.596, 5.201], "face": "(100)", "cells_in_the_ending": 1, "outer_planes_before_relaxing": "ZrO₂, ZrO₂ at 1.8 Å", "on_the_relaxed_bare_face": "each element's outermost atom lies at a depth of 0.0 Å for O and 0.3 Å for Zr", "hse06_gap_eV": 5.69, "r2scan_rvv10_gap_without_spin_orbit_coupling_eV": 4.58, "spin_orbit_coupling_included": true, "bare_ionisation_energy_eV": 7.11, "bare_electron_affinity_eV": 1.42}, "film": {"formula": "Cu2SiS3", "space_group": "Cc", "lattice_lengths_A": [6.284, 11.067, 6.266], "face": "(010)", "cells_in_the_ending": 1, "outer_planes_before_relaxing": "CuSiS₂, Cu₂S₂ at 1.9 Å", "on_the_relaxed_bare_face": "each element's outermost atom lies at a depth of 0.0 Å for S, 0.9 Å for Si and 0.9 Å for Cu", "note": "The lattice lengths are the unstrained crystal's, and the bare levels the strained film's.", "hse06_gap_eV": 2.51, "r2scan_rvv10_gap_without_spin_orbit_coupling_eV": 1.66, "spin_orbit_coupling_included": true, "bare_ionisation_energy_eV": 6.06, "bare_electron_affinity_eV": 3.56}, "fit": "1 cell of Cu₂SiS₃(010) on 2 of ZrO₂(100), with [100] along [011], in 37.4 Å² and 114 atoms; the film is strained by +2.2% and −2.1% in the plane and −0.4% along its normal", "values": {"valence_offset_eV": 3.56, "conduction_offset_eV": 0.37, "work_of_separation_J_per_m2": 1.58, "shortest_distance_across_A": 1.66, "interface_dipole_eV": 2.51, "alignment": "staggered (type II), with the lower conduction edge in ZrO₂ and the higher valence edge in Cu₂SiS₃"}, "standard_errors": {}, "definitions": {"valence_offset_eV": "The film's valence edge less the substrate's.", "conduction_offset_eV": "The film's conduction edge less the substrate's.", "work_of_separation_J_per_m2": "The energy to part the interface into two relaxed slabs, with the film still strained.", "shortest_distance_across_A": "The shortest distance between an atom of the substrate and one of the film.", "interface_dipole_eV": "How far joining raises the film's levels against the substrate's, from where a common vacuum level puts them."}, "search": ["the learned potential PET-MAD, with D3's dispersion, relaxed 32 placings, and has a work of separation of 1.72 J/m² for this one", "ZrO₂ ends, before relaxing and in one cell of its face, in ZrO₂, ZrO₂ at 1.8 Å", "Cu₂SiS₃ ends, before relaxing and in one cell of its face, in CuSiS₂, Cu₂S₂ at 1.9 Å"], "other_endings": [], "bonding": "shortest distance across 1.66 Å (Si–O, the film's atom first); contacts within 1.17 times their covalent radii and 0.7 Å of both atoms' shortest: Si–O 2.7 per nm² at 1.66 Å, Cu–O 2.7 per nm² at 2.11 Å, S–Zr 5.3 per nm² at 2.66–2.68 Å", "structure": {"cell_A": [[3.596, 5.201, 0.0], [-3.596, 5.201, 0.0], [0.0, 0.0, 53.76]], "symbols": "Zr O O Zr O O Zr O O Zr O O Zr O O Zr O O Zr O O Zr O O Zr O O Zr O O Zr O O Zr O O Zr O O Zr O O Zr O O Zr O O Zr O O Zr O O Zr O O Zr O O Zr O O Zr O O S S Si Cu S Cu Cu S Cu Si S S S S Si Cu S Cu Cu S Cu Si S S S S Si Cu S Cu Cu S Cu Si S S S S Si Cu S Cu Cu S Cu Si S S", "substrate_atoms": 66, "positions_from_the_learned_potential_A": [[-0.0, 2.11, 6.93], [-1.8, 6.18, 6.59], [1.8, 3.43, 6.64], [-1.8, 4.76, 8.19], [0.0, 0.75, 8.45], [-0.0, 3.39, 8.48], [0.0, 2.55, 10.41], [-1.8, 6.8, 10.41], [1.8, 4.19, 10.26], [-1.8, 5.2, 12.1], [-0.0, 1.04, 12.1], [-0.0, 3.64, 12.1], [-0.0, 2.6, 13.9], [-1.8, 6.76, 13.9], [1.8, 4.16, 13.9], [-1.8, 5.2, 15.69], [-0.0, 1.04, 15.69], [-0.0, 3.64, 15.69], [-0.0, 2.6, 17.49], [-1.8, 6.76, 17.49], [1.8, 4.16, 17.49], [-1.8, 5.2, 19.29], [-0.0, 1.04, 19.29], [-0.0, 3.64, 19.29], [0.03, 2.58, 21.04], [-1.8, 6.79, 20.98], [1.79, 4.13, 21.04], [-1.8, 5.04, 23.07], [0.05, 0.98, 22.82], [0.15, 3.63, 22.94], [-0.03, 2.36, 24.53], [-1.8, 6.67, 24.47], [1.81, 3.89, 25.23], [-0.0, 7.31, 6.93], [1.8, 6.18, 6.59], [-1.8, 3.43, 6.64], [1.8, 4.76, 8.19], [0.0, 5.95, 8.45], [-0.0, 8.59, 8.48], [0.0, 7.75, 10.41], [1.8, 6.8, 10.41], [-1.8, 4.19, 10.26], [1.8, 5.2, 12.1], [-0.0, 6.24, 12.1], [-0.0, 8.84, 12.1], [-0.0, 7.8, 13.9], [1.8, 6.76, 13.9], [-1.8, 4.16, 13.9], [1.8, 5.2, 15.69], [-0.0, 6.24, 15.69], [-0.0, 8.84, 15.69], [-0.0, 7.8, 17.49], [1.8, 6.76, 17.49], [-1.8, 4.16, 17.49], [1.8, 5.2, 19.29], [-0.0, 6.24, 19.29], [-0.0, 8.84, 19.29], [-0.02, 7.78, 21.04], [1.8, 6.71, 21.16], [-1.8, 4.14, 21.16], [1.8, 5.17, 22.81], [-0.05, 6.18, 22.82], [-0.15, 8.83, 22.93], [0.03, 7.56, 24.53], [1.8, 6.55, 24.41], [-1.8, 3.83, 24.77], [1.84, 3.41, 47.17], [-1.91, 3.51, 47.03], [-0.04, 7.84, 46.32], [-0.03, 2.62, 46.27], [0.03, 6.09, 45.18], [1.85, 4.55, 45.2], [-1.82, 4.68, 45.06], [-0.03, 0.89, 44.88], [-0.04, 7.31, 43.27], [0.1, 2.13, 43.21], [1.72, 3.46, 43.17], [-1.73, 3.42, 43.11], [0.05, 0.81, 41.42], [-0.07, 6.07, 41.34], [-1.69, 4.75, 41.33], [1.75, 4.72, 41.3], [-1.85, 3.53, 39.64], [-0.06, 2.14, 39.56], [-0.06, 7.34, 39.46], [1.75, 3.53, 39.37], [-1.85, 4.72, 37.72], [1.9, 4.75, 37.68], [-0.08, 0.87, 37.68], [0.06, 6.01, 37.59], [1.85, 3.41, 35.91], [-1.87, 3.47, 35.83], [0.1, 7.35, 35.82], [-0.05, 2.12, 35.78], [-0.05, 6.13, 34.13], [1.74, 4.74, 34.05], [-1.86, 4.74, 33.94], [-0.05, 0.92, 33.86], [-0.05, 7.32, 32.21], [0.1, 2.15, 32.17], [1.72, 3.47, 32.16], [-1.74, 3.41, 32.08], [0.06, 0.81, 30.4], [-0.06, 6.04, 30.37], [-1.69, 4.75, 30.29], [1.76, 4.7, 30.23], [-1.83, 3.51, 28.6], [-0.01, 2.19, 28.57], [-0.03, 7.35, 28.53], [1.8, 3.52, 28.33], [-1.81, 4.65, 26.66], [1.8, 4.79, 26.61], [-0.05, 0.82, 26.76], [0.04, 6.0, 26.73]], "relaxed_positions_A": [[-0.0, 2.11, 6.93], [-1.8, 6.18, 6.59], [1.8, 3.43, 6.64], [-1.8, 4.76, 8.19], [0.0, 0.75, 8.45], [-0.0, 3.39, 8.48], [0.0, 2.55, 10.41], [-1.8, 6.8, 10.41], [1.8, 4.19, 10.26], [-1.8, 5.2, 12.1], [0.0, 1.04, 12.1], [0.0, 3.64, 12.1], [0.0, 2.6, 13.9], [-1.8, 6.76, 13.9], [1.8, 4.16, 13.9], [-1.8, 5.2, 15.69], [0.0, 1.04, 15.69], [0.0, 3.64, 15.69], [0.0, 2.6, 17.49], [-1.8, 6.76, 17.49], [1.8, 4.16, 17.49], [-1.8, 5.2, 19.29], [0.0, 1.04, 19.29], [0.0, 3.64, 19.29], [0.02, 2.59, 21.07], [-1.8, 6.8, 20.97], [1.79, 4.15, 21.04], [-1.8, 5.07, 23.07], [0.04, 1.0, 22.8], [0.13, 3.65, 22.93], [-0.04, 2.38, 24.55], [-1.8, 6.71, 24.43], [1.83, 3.94, 25.17], [-0.0, 7.31, 6.93], [1.8, 6.18, 6.59], [-1.8, 3.43, 6.64], [1.8, 4.76, 8.19], [0.0, 5.95, 8.45], [-0.0, 8.59, 8.48], [0.0, 7.75, 10.41], [1.8, 6.8, 10.41], [-1.8, 4.19, 10.26], [1.8, 5.2, 12.1], [0.0, 6.24, 12.1], [0.0, 8.84, 12.1], [0.0, 7.8, 13.9], [1.8, 6.76, 13.9], [-1.8, 4.16, 13.9], [1.8, 5.2, 15.69], [0.0, 6.24, 15.69], [0.0, 8.84, 15.69], [0.0, 7.8, 17.49], [1.8, 6.76, 17.49], [-1.8, 4.16, 17.49], [1.8, 5.2, 19.29], [0.0, 6.24, 19.29], [0.0, 8.84, 19.29], [-0.02, 7.79, 21.07], [1.8, 6.73, 21.13], [-1.79, 4.16, 21.14], [1.8, 5.17, 22.84], [-0.04, 6.2, 22.81], [-0.13, 8.85, 22.92], [0.03, 7.59, 24.55], [1.8, 6.6, 24.39], [-1.81, 3.87, 24.76], [1.85, 3.38, 47.17], [-1.9, 3.47, 47.03], [-0.03, 7.8, 46.32], [-0.01, 2.58, 46.27], [0.04, 6.05, 45.17], [1.86, 4.51, 45.19], [-1.8, 4.64, 45.06], [-0.02, 0.85, 44.88], [-0.03, 7.27, 43.27], [0.11, 2.09, 43.2], [1.74, 3.42, 43.17], [-1.72, 3.38, 43.11], [0.07, 0.77, 41.42], [-0.06, 6.03, 41.33], [-1.68, 4.71, 41.33], [1.76, 4.68, 41.29], [-1.83, 3.49, 39.64], [-0.05, 2.1, 39.56], [-0.05, 7.3, 39.45], [1.76, 3.49, 39.37], [-1.84, 4.68, 37.71], [1.91, 4.71, 37.68], [-0.06, 0.83, 37.67], [0.07, 5.97, 37.59], [1.87, 3.37, 35.91], [-1.86, 3.43, 35.82], [0.12, 7.31, 35.82], [-0.04, 2.08, 35.78], [-0.04, 6.09, 34.12], [1.75, 4.7, 34.04], [-1.85, 4.7, 33.94], [-0.04, 0.89, 33.86], [-0.04, 7.28, 32.2], [0.11, 2.11, 32.16], [1.74, 3.43, 32.16], [-1.73, 3.37, 32.07], [0.07, 0.77, 30.4], [-0.05, 6.02, 30.34], [-1.68, 4.71, 30.31], [1.77, 4.68, 30.25], [-1.83, 3.45, 28.62], [0.02, 2.15, 28.58], [-0.06, 7.32, 28.49], [1.8, 3.53, 28.29], [-1.81, 4.63, 26.73], [1.81, 4.8, 26.59], [-0.04, 0.83, 26.73], [0.04, 5.99, 26.67]], "largest_force_eV_per_A": 0.008}, "run_times": ["structure search with the learned potential PET-MAD and D3 (114 atoms): 201 s on 16 vCPUs (Intel Xeon).", "r²SCAN+rVV10 potentials and edges of a bulk crystal in our DFT code, 2 runs (6 to 12 atoms): 4 to 11 s each on 16 vCPUs (AMD EPYC).", "HSE06 band edges of a bulk crystal in our DFT code, 2 runs (6 to 12 atoms): 6 to 19 s each on 16 vCPUs (AMD EPYC).", "r²SCAN+rVV10 relaxation of a slab in our DFT code, 3 runs (48 to 114 atoms): 50 to 1,530 s each on 16 vCPUs (AMD EPYC, Intel Xeon).", "r²SCAN+rVV10 single point of a slab in our DFT code, 3 runs (48 to 114 atoms): 26 to 244 s each on 16 vCPUs (AMD EPYC)."]}